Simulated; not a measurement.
{"subject": "Diffusion of Ge in place of Si, with one Si vacancy, at charge 0, along the Σ5 (210)[001] symmetric tilt boundary of Si (diamond)", "series": ["Vacancies, alone or with a guest, diffusing along the Σ5 (210)[001] symmetric tilt boundary of Si (diamond), in which the moving element or its charge changes", "Diffusion of Ge in place of Si, with one Si vacancy, at charge 0, along grain boundaries of Si (diamond), in which the boundary changes"], "method": "Plane-wave PAW r²SCAN, at a cutoff of 360 eV, with no spin–orbit coupling, zero-point energy, tunnelling or entropy. The periodic cell has 144 sites and one defect, 10.2 Å from its images. Its size is fixed, as are the atoms at its second boundary, 14.6 Å away. The perfect crystal's cell has 216 sites, and meshes that are about as dense. A learned potential proposed the defect's forms and the hops between them, some of several atoms at once, within about 4.5 Å of the boundary. An optimiser of ours then relaxed on r²SCAN's forces the forms that might be lowest, and the forms and saddles of the lowest routes, aiming at 0.03 eV/Å, on 5 k-points and with a Gaussian smearing of 0.01 eV. Those runs had no spin. It passed by those of the host's hops that the potential, corrected by the case's DFT results, put about 0.3 eV or more under their route's top. Each relaxed hop was traced from end to end, in steps that move no atom by more than about 0.7 Å, so a short one may have no points but its ends and its top. No frequencies were calculated. Each energy is a single point on 5 k-points, with a search for lower electronic states, extrapolated from a smearing of 0.01 eV. In the hybrids that search is the program's lighter one. The other methods are such single points on r²SCAN's deciding structures, on 5 k-points, scaled to their own volume of Si: HSE06 (300 eV, lengths × 0.999), DD-PBE0 (300 eV, lengths × 1.0024) and PBEsol (300 eV, lengths × 0.9978). Lengths, charges and moments are r²SCAN's. DD-PBE0 is a dielectric-dependent hybrid, whose share of exact exchange, 0.085, is one over r²SCAN's electronic permittivity of the host. Levels are means over the k-points, counted from the perfect crystal's valence edge. One with little share near the defect is the host's. A route is a chain of hops that carries Ge on without end, at least partly along the named direction, and its migration barrier is its highest point over that defect's lowest form. A guest and its vacancy or extra atom travel together, within about half the cell's width, so routes on which they part are left out. Each migration barrier counts from the lowest state in its own cell, so where the boundary binds the mover it can have a higher one than the crystal and still carry more.", "known_errors": "In random cases with a gap, a second search, twice as hard and on another potential, changed the easiest direction's value by 0.14 eV on average (10% of the mean value), and by over 0.1 eV in 2 of 12, and the other direction's by 0.05 eV on average (3% of the mean value), and by over 0.1 eV in 1 of 10. In tests, mostly of metals' grain boundaries, a new search in a cell of about twice the area changed the easiest direction's value by 0.15 eV on average (8% of the mean value), and by over 0.1 eV in 7 of 12, and the other direction's by 0.13 eV on average (6% of the mean value), and by over 0.1 eV in 3 of 11. One ordered boundary or interface at 0 K isn't a real one, which is more disordered and has many routes.", "lab_check": "Too few measurements could be compared to pass or fail our migration barriers in semiconductors. The mean error of r²SCAN was 1.39 eV for 5 activation energies of guests in polycrystalline Si, two of them of one guest (51% of their size, with 4 of ours too low). A dopant's measured one includes the cost of forming the defect that carries it, which a migration barrier doesn't. Counted instead from the dopant on its site, as we did only afterwards, As's two values are 30 and 33% too low.", "clean_boundary": {"method": "r²SCAN", "crystal": "diamond", "sigma": 5, "disorientation_deg": 36.87, "energy_J_m2": 0.424, "excess_volume_A": 0.03, "work_of_separation_J_m2": 2.96, "roomiest_hole_radius_A": 2.53, "roomiest_hole_radius_in_the_bulk_A": 2.36, "repeat_in_coincidence_cells": 1, "found_by": "A search of 1,396 trials on interatomic potentials, ranked by the learned PET-MAD, varied the grains' slide, the boundary's number of atoms and its repeat, at the crystal's composition. r²SCAN relaxed the lowest candidates, and this is the lowest of those that ended soundly, or the simplest that ties with it."}, "gap_of_the_perfect_crystal_eV": {"r²SCAN": 0.77, "HSE06": 1.13, "DD-PBE0": 0.99, "PBEsol": 0.47}, "in_the_perfect_crystal": [{"defect": "Ge in place of Si, with one Si vacancy", "searched": {"PET-MAD": {"starts": 21, "forms": 9, "paths": 45}, "r²SCAN": {"forms": 5, "paths": 3, "further_tops_looked_at": 11}}, "forms": [{"form": "A", "Ge": {"neighbours_A": {"Si": [2.4, 2.4, 2.53]}, "next_atom_beyond_those_A": 3.11, "Voronoi_volume_A3": 23.1, "from_the_nearest_Si_site_A": 0.4, "Bader_charge_e": -0.2}, "emptiest_Si_site_before_it_was_emptied": {"neighbours_A": {"Si": [2.36, 2.36, 2.36, 2.36]}, "next_atom_beyond_those_A": 3.85, "Voronoi_volume_A3": 20.2}, "nearest_atom_to_that_site_now_A": 2.07, "Ge_to_that_A": 2.07, "levels": {"r²SCAN": {"highest_filled": {"eV": -0.03, "share_near_the_defect": 0.26}, "lowest_empty": {"eV": 0.55, "share_near_the_defect": 0.47}}, "HSE06": {"highest_filled": {"eV": 0.01, "share_near_the_defect": 0.29}, "lowest_empty": {"eV": 0.88, "share_near_the_defect": 0.49}}}, "over_the_lowest_form_eV": {"r²SCAN": 0.0}}, {"form": "B", "Ge": {"neighbours_A": {"Si": [2.39, 2.39, 2.4, 2.4]}, "next_atom_beyond_those_A": 3.79, "Voronoi_volume_A3": 20.9, "from_the_nearest_Si_site_A": 0.06, "Bader_charge_e": -0.38}, "emptiest_Si_site_before_it_was_emptied": {"neighbours_A": {"Si": [2.36, 2.36, 2.36, 2.36]}, "next_atom_beyond_those_A": 3.85, "Voronoi_volume_A3": 20.2}, "nearest_atom_to_that_site_now_A": 2.09, "Ge_to_that_A": 4.46, "levels": {"r²SCAN": {"highest_filled": {"eV": -0.06, "share_near_the_defect": 0.22}, "lowest_empty": {"eV": 0.59, "share_near_the_defect": 0.42}}}, "over_the_lowest_form_eV": {"r²SCAN": 0.2}}, {"form": "C", "Ge": {"neighbours_A": {"Si": [2.38, 2.39, 2.4, 2.4]}, "next_atom_beyond_those_A": 3.73, "Voronoi_volume_A3": 20.8, "from_the_nearest_Si_site_A": 0.05, "Bader_charge_e": -0.38}, "emptiest_Si_site_before_it_was_emptied": {"neighbours_A": {"Si": [2.36, 2.36, 2.36, 2.36]}, "next_atom_beyond_those_A": 3.85, "Voronoi_volume_A3": 20.2}, "nearest_atom_to_that_site_now_A": 2.05, "Ge_to_that_A": 3.84, "levels": {"r²SCAN": {"highest_filled": {"eV": -0.05, "share_near_the_defect": 0.23}, "lowest_empty": {"eV": 0.58, "share_near_the_defect": 0.4}}}, "over_the_lowest_form_eV": {"r²SCAN": 0.21}}], "main_hops": [{"hop": 1, "between_forms": ["A", "A"], "atoms_that_move_A": [["Ge", 1.76]], "Ge_at_the_top": {"neighbours_A": {"Si": [2.75, 2.76, 2.76, 2.77, 2.78, 2.79]}, "next_atom_beyond_those_A": 4.02, "Voronoi_volume_A3": 21.4, "Bader_charge_e": -0.03, "moment_muB": 0.04}, "levels": {"r²SCAN": {"highest_filled": {"eV": 0.14, "share_near_the_defect": 0.34}, "lowest_empty": {"eV": 0.4, "share_near_the_defect": 0.46}, "cell_moment_muB": 2.0}}, "top_over_its_two_ends_eV": {"r²SCAN": [0.3, 0.3]}, "top_over_the_lowest_form_eV": {"r²SCAN": 0.3}}, {"hop": 2, "between_forms": ["C", "B"], "atoms_that_move_A": [["Si", 1.84]], "Si_at_the_top": {"neighbours_A": {"Si": [2.67, 2.68, 2.68, 2.72, 2.75, 2.75]}, "next_atom_beyond_those_A": 4.0, "Voronoi_volume_A3": 20.2, "Bader_charge_e": 0.09, "moment_muB": 0.07}, "levels": {"r²SCAN": {"highest_filled": {"eV": 0.07, "share_near_the_defect": 0.33}, "lowest_empty": {"eV": 0.25, "share_near_the_defect": 0.47}, "cell_moment_muB": 2.0}, "HSE06": {"highest_filled": {"eV": 0.1, "share_near_the_defect": 0.35}, "lowest_empty": {"eV": 0.51, "share_near_the_defect": 0.5}, "cell_moment_muB": 2.0}}, "top_over_its_two_ends_eV": {"r²SCAN": [0.31, 0.32]}, "top_over_the_lowest_form_eV": {"r²SCAN": 0.52}}], "lowest_route_in_any_direction": {"hops_in_a_repeat": 10, "repeat_A": 3.85, "highest_hop": 2, "migration_barrier_eV": {"r²SCAN": 0.52, "HSE06": 0.61, "DD-PBE0": 0.57, "PBEsol": 0.34}}}], "at_the_boundary": [{"defect": "Ge in place of Si, with one Si vacancy", "searched": {"PET-MAD": {"starts": 180, "forms": 139, "paths": 263}, "r²SCAN": {"forms": 60, "paths": 46, "further_tops_looked_at": 4}}, "forms": [{"form": "A", "Ge": {"height_A": 1.0, "neighbours_A": {"Si": [2.41, 2.44, 2.52, 2.7]}, "next_atom_beyond_those_A": 3.27, "Voronoi_volume_A3": 23.5, "from_the_nearest_Si_site_A": 0.46}, "emptiest_Si_site_before_it_was_emptied": {"height_A": 0.76, "neighbours_A": {"Si": [2.32, 2.33, 2.37, 2.4]}, "next_atom_beyond_those_A": 3.44, "Voronoi_volume_A3": 20.2}, "nearest_atom_to_that_site_now_A": 2.05, "Ge_to_that_A": 2.05, "levels": {"r²SCAN": {"highest_filled": {"eV": -0.36, "share_near_the_defect": 0.13}, "lowest_empty": {"eV": 0.94, "share_near_the_defect": 0.39}}, "HSE06": {"highest_filled": {"eV": -0.34, "share_near_the_defect": 0.16}, "lowest_empty": {"eV": 1.32, "share_near_the_defect": 0.37}}}, "over_the_lowest_form_eV": {"r²SCAN": 0.0}}, {"form": "B", "Ge": {"height_A": 2.12, "neighbours_A": {"Si": [2.39, 2.41, 2.52, 2.61]}, "next_atom_beyond_those_A": 3.28, "Voronoi_volume_A3": 22.3, "from_the_nearest_Si_site_A": 0.49}, "emptiest_Si_site_before_it_was_emptied": {"height_A": 0.76, "neighbours_A": {"Si": [2.32, 2.33, 2.37, 2.4]}, "next_atom_beyond_those_A": 3.44, "Voronoi_volume_A3": 20.2}, "nearest_atom_to_that_site_now_A": 2.06, "Ge_to_that_A": 2.06, "levels": {"r²SCAN": {"highest_filled": {"eV": -0.36, "share_near_the_defect": 0.09}, "lowest_empty": {"eV": 0.96, "share_near_the_defect": 0.34}}, "HSE06": {"highest_filled": {"eV": -0.35, "share_near_the_defect": 0.11}, "lowest_empty": {"eV": 1.35, "share_near_the_defect": 0.32}}}, "over_the_lowest_form_eV": {"r²SCAN": 0.04}}, {"form": "C", "Ge": {"height_A": 2.92, "neighbours_A": {"Si": [2.41, 2.42, 2.44, 2.45]}, "next_atom_beyond_those_A": 3.59, "Voronoi_volume_A3": 21.4, "from_the_nearest_Si_site_A": 0.11}, "emptiest_Si_site_before_it_was_emptied": {"height_A": 0.76, "neighbours_A": {"Si": [2.32, 2.33, 2.37, 2.4]}, "next_atom_beyond_those_A": 3.44, "Voronoi_volume_A3": 20.2}, "nearest_atom_to_that_site_now_A": 2.06, "Ge_to_that_A": 5.41, "levels": {"r²SCAN": {"highest_filled": {"eV": -0.36, "share_near_the_defect": 0.09}, "lowest_empty": {"eV": 0.98, "share_near_the_defect": 0.34}}}, "over_the_lowest_form_eV": {"r²SCAN": 0.09}}, {"form": "D", "Ge": {"height_A": 1.84, "neighbours_A": {"Si": [2.36, 2.37, 2.37, 2.39]}, "next_atom_beyond_those_A": 3.4, "Voronoi_volume_A3": 21.0, "from_the_nearest_Si_site_A": 0.13}, "emptiest_Si_site_before_it_was_emptied": {"height_A": 0.76, "neighbours_A": {"Si": [2.32, 2.33, 2.37, 2.4]}, "next_atom_beyond_those_A": 3.44, "Voronoi_volume_A3": 20.2}, "nearest_atom_to_that_site_now_A": 2.05, "Ge_to_that_A": 3.87, "levels": {"r²SCAN": {"highest_filled": {"eV": -0.36, "share_near_the_defect": 0.09}, "lowest_empty": {"eV": 0.96, "share_near_the_defect": 0.32}}}, "over_the_lowest_form_eV": {"r²SCAN": 0.19}}, {"form": "E", "Ge": {"height_A": 2.74, "neighbours_A": {"Si": [2.37, 2.41, 2.48]}, "next_atom_beyond_those_A": 3.14, "Voronoi_volume_A3": 22.3, "from_the_nearest_Si_site_A": 0.37, "Bader_charge_e": -0.24}, "emptiest_Si_site_before_it_was_emptied": {"height_A": 1.86, "neighbours_A": {"Si": [2.33, 2.34, 2.35, 2.36]}, "next_atom_beyond_those_A": 3.65, "Voronoi_volume_A3": 20.2}, "nearest_atom_to_that_site_now_A": 2.02, "Ge_to_that_A": 2.11, "levels": {"r²SCAN": {"highest_filled": {"eV": -0.33, "share_near_the_defect": 0.17}, "lowest_empty": {"eV": 0.49, "share_near_the_defect": 0.51}}}, "over_the_lowest_form_eV": {"r²SCAN": 1.45}}, {"form": "F", "Ge": {"height_A": 0.65, "neighbours_A": {"Si": [2.37, 2.46, 2.46, 2.53]}, "next_atom_beyond_those_A": 3.35, "Voronoi_volume_A3": 22.2, "from_the_nearest_Si_site_A": 0.19, "Bader_charge_e": -0.3}, "emptiest_Si_site_before_it_was_emptied": {"height_A": 0.0, "neighbours_A": {"Si": [2.34, 2.34, 2.4, 2.4]}, "next_atom_beyond_those_A": 3.48, "Voronoi_volume_A3": 20.4}, "nearest_atom_to_that_site_now_A": 1.98, "Ge_to_that_A": 3.79, "levels": {"r²SCAN": {"highest_filled": {"eV": -0.35, "share_near_the_defect": 0.1}, "lowest_empty": {"eV": 0.48, "share_near_the_defect": 0.48}}}, "over_the_lowest_form_eV": {"r²SCAN": 1.46}}, {"form": "G", "Ge": {"height_A": 0.92, "neighbours_A": {"Si": [2.4, 2.46, 2.47, 2.49]}, "next_atom_beyond_those_A": 3.57, "Voronoi_volume_A3": 22.0, "from_the_nearest_Si_site_A": 0.25, "Bader_charge_e": -0.29}, "emptiest_Si_site_before_it_was_emptied": {"height_A": 1.86, "neighbours_A": {"Si": [2.33, 2.34, 2.35, 2.36]}, "next_atom_beyond_those_A": 3.65, "Voronoi_volume_A3": 20.2}, "nearest_atom_to_that_site_now_A": 2.02, "Ge_to_that_A": 3.53, "levels": {"r²SCAN": {"highest_filled": {"eV": -0.35, "share_near_the_defect": 0.09}, "lowest_empty": {"eV": 0.57, "share_near_the_defect": 0.49}}}, "over_the_lowest_form_eV": {"r²SCAN": 1.52}}, {"form": "H", "Ge": {"height_A": 0.77, "neighbours_A": {"Si": [2.37, 2.38, 2.4, 2.45]}, "next_atom_beyond_those_A": 3.43, "Voronoi_volume_A3": 20.7, "from_the_nearest_Si_site_A": 0.02, "Bader_charge_e": -0.41}, "emptiest_Si_site_before_it_was_emptied": {"height_A": 0.0, "neighbours_A": {"Si": [2.34, 2.34, 2.4, 2.4]}, "next_atom_beyond_those_A": 3.48, "Voronoi_volume_A3": 20.4}, "nearest_atom_to_that_site_now_A": 1.97, "Ge_to_that_A": 4.84, "levels": {"r²SCAN": {"highest_filled": {"eV": -0.35, "share_near_the_defect": 0.1}, "lowest_empty": {"eV": 0.47, "share_near_the_defect": 0.44}}}, "over_the_lowest_form_eV": {"r²SCAN": 1.54}}, {"form": "I", "Ge": {"height_A": 0.78, "neighbours_A": {"Si": [2.36, 2.37, 2.41, 2.44]}, "next_atom_beyond_those_A": 3.42, "Voronoi_volume_A3": 20.8, "from_the_nearest_Si_site_A": 0.1}, "emptiest_Si_site_before_it_was_emptied": {"height_A": 1.86, "neighbours_A": {"Si": [2.33, 2.34, 2.35, 2.36]}, "next_atom_beyond_those_A": 3.65, "Voronoi_volume_A3": 20.2}, "nearest_atom_to_that_site_now_A": 2.01, "Ge_to_that_A": 4.99, "levels": {"r²SCAN": {"highest_filled": {"eV": -0.33, "share_near_the_defect": 0.14}, "lowest_empty": {"eV": 0.53, "share_near_the_defect": 0.44}}}, "over_the_lowest_form_eV": {"r²SCAN": 1.61}}], "main_hops": [{"hop": 1, "between_forms": ["D", "E"], "atoms_that_move_A": [["Ge", 2.23], ["Si", 1.89]], "Ge_at_the_top": {"height_A": 2.44, "neighbours_A": {"Si": [2.57, 2.67, 2.74, 2.8, 2.87, 2.89]}, "next_atom_beyond_those_A": 3.59, "Voronoi_volume_A3": 20.9, "Bader_charge_e": -0.05, "moment_muB": -0.0}, "levels": {"r²SCAN": {"highest_filled": {"eV": -0.04, "share_near_the_defect": 0.48}, "lowest_empty": {"eV": 0.34, "share_near_the_defect": 0.54}}}, "top_over_its_two_ends_eV": {"r²SCAN": [1.85, 0.59]}, "top_over_the_lowest_form_eV": {"r²SCAN": 2.04}}, {"hop": 2, "between_forms": ["one that isn't listed", "E"], "atoms_that_move_A": [["Si", 1.71]], "Si_at_the_top": {"height_A": 0.92, "neighbours_A": {"Si": [2.59, 2.7, 2.71, 2.82, 2.85], "Ge": [2.74]}, "next_atom_beyond_those_A": 3.8, "Voronoi_volume_A3": 21.1, "Bader_charge_e": 0.03}, "levels": {"r²SCAN": {"highest_filled": {"eV": -0.11, "share_near_the_defect": 0.47}, "lowest_empty": {"eV": 0.14, "share_near_the_defect": 0.55}}, "HSE06": {"highest_filled": {"eV": -0.02, "share_near_the_defect": 0.49}, "lowest_empty": {"eV": 0.43, "share_near_the_defect": 0.58}}}, "top_over_the_lowest_form_eV": {"r²SCAN": 2.12}}, {"hop": 3, "between_forms": ["one that isn't listed", "one that isn't listed"], "atoms_that_move_A": [["Si", 2.07], ["Si", 1.9], ["Si", 1.79]], "Si_at_the_top": {"height_A": 0.82, "neighbours_A": {"Si": [2.34, 2.39, 2.45, 2.51]}, "next_atom_beyond_those_A": 3.32, "Voronoi_volume_A3": 20.0, "moment_muB": -0.0}, "levels": {"r²SCAN": {"highest_filled": {"eV": -0.15, "share_near_the_defect": 0.43}, "lowest_empty": {"eV": 0.11, "share_near_the_defect": 0.55}}}, "top_over_the_lowest_form_eV": {"r²SCAN": 2.13}}, {"hop": 4, "between_forms": ["F", "G"], "atoms_that_move_A": [["Si", 1.74]], "Si_at_the_top": {"height_A": 0.9, "neighbours_A": {"Si": [2.59, 2.6, 2.6, 2.72, 2.91, 2.94]}, "next_atom_beyond_those_A": 3.67, "Voronoi_volume_A3": 21.0, "Bader_charge_e": 0.0, "moment_muB": 0.0}, "levels": {"r²SCAN": {"highest_filled": {"eV": -0.17, "share_near_the_defect": 0.43}, "lowest_empty": {"eV": 0.18, "share_near_the_defect": 0.52}}, "HSE06": {"highest_filled": {"eV": -0.08, "share_near_the_defect": 0.46}, "lowest_empty": {"eV": 0.47, "share_near_the_defect": 0.55}}}, "top_over_its_two_ends_eV": {"r²SCAN": [0.68, 0.62]}, "top_over_the_lowest_form_eV": {"r²SCAN": 2.14}}, {"hop": 5, "between_forms": ["H", "one that isn't listed"], "atoms_that_move_A": [["Si", 1.72]], "Si_at_the_top": {"height_A": 0.89, "neighbours_A": {"Si": [2.58, 2.64, 2.65, 2.72, 2.87, 2.92]}, "next_atom_beyond_those_A": 3.71, "Voronoi_volume_A3": 21.0, "moment_muB": 0.0}, "levels": {"r²SCAN": {"highest_filled": {"eV": -0.13, "share_near_the_defect": 0.45}, "lowest_empty": {"eV": 0.16, "share_near_the_defect": 0.49}}, "HSE06": {"highest_filled": {"eV": -0.04, "share_near_the_defect": 0.48}, "lowest_empty": {"eV": 0.44, "share_near_the_defect": 0.52}}}, "top_over_the_lowest_form_eV": {"r²SCAN": 2.16}}, {"hop": 6, "between_forms": ["H", "I"], "atoms_that_move_A": [["Si", 1.73]], "Si_at_the_top": {"height_A": 0.89, "neighbours_A": {"Si": [2.59, 2.65, 2.65, 2.71, 2.87, 2.92]}, "next_atom_beyond_those_A": 3.71, "Voronoi_volume_A3": 21.1, "Bader_charge_e": -0.01, "moment_muB": 0.0}, "levels": {"r²SCAN": {"highest_filled": {"eV": -0.13, "share_near_the_defect": 0.46}, "lowest_empty": {"eV": 0.16, "share_near_the_defect": 0.51}}, "HSE06": {"highest_filled": {"eV": -0.05, "share_near_the_defect": 0.49}, "lowest_empty": {"eV": 0.45, "share_near_the_defect": 0.53}}}, "top_over_its_two_ends_eV": {"r²SCAN": [0.64, 0.56]}, "top_over_the_lowest_form_eV": {"r²SCAN": 2.18}}], "lowest_route_along_[001]": {"hops_in_a_repeat": 24, "repeat_A": {"[001]": 5.44, "[1-20]": 0.0}, "highest_hop": 4, "migration_barrier_eV": {"r²SCAN": 2.14, "HSE06": 2.34, "DD-PBE0": 2.14, "PBEsol": 1.79}}, "lowest_route_along_[1-20]": {"hops_in_a_repeat": 20, "repeat_A": {"[001]": 2.72, "[1-20]": 6.09}, "highest_hop": 6, "migration_barrier_eV": {"r²SCAN": 2.18, "HSE06": 2.38, "DD-PBE0": 2.18, "PBEsol": 1.83}}}], "result": {"in the perfect crystal": {"migration_barrier_eV": {"r²SCAN": 0.52, "HSE06": 0.61, "DD-PBE0": 0.57, "PBEsol": 0.34}}, "along [001]": {"migration_barrier_eV": {"r²SCAN": 2.14, "HSE06": 2.34, "DD-PBE0": 2.14, "PBEsol": 1.79}}, "along [1-20]": {"migration_barrier_eV": {"r²SCAN": 2.18, "HSE06": 2.38, "DD-PBE0": 2.18, "PBEsol": 1.83}}, "segregation_energy_eV_negative_if_bound": {"r²SCAN": -1.87, "HSE06": -2.02, "DD-PBE0": -1.83, "PBEsol": -1.56}, "easiest_top_over_the_lowest_state_in_the_perfect_crystal_eV": {"r²SCAN": 0.28, "HSE06": 0.31, "DD-PBE0": 0.31, "PBEsol": 0.23}, "easiest_direction_less_the_perfect_crystal_eV": {"r²SCAN": 1.63, "HSE06": 1.73, "DD-PBE0": 1.57, "PBEsol": 1.45}, "agreement": "The methods agree on the sign. In r²SCAN, HSE06, DD-PBE0 and PBEsol the migration barrier is higher along the boundary. They span 0.28 eV, or 16% of the largest.", "with_the_segregation_energy_counted": {"about": "That difference plus the segregation energy is the change in the activation energy of the flux that this defect carries, while it's dilute and in equilibrium with the perfect crystal. A strongly bound one soon fills its sites, and then gains less. Another defect may carry more.", "easiest_direction_less_the_perfect_crystal_eV": {"r²SCAN": -0.24, "HSE06": -0.3, "DD-PBE0": -0.26, "PBEsol": -0.11}, "agreement": "The methods agree on the sign. In r²SCAN, HSE06, DD-PBE0 and PBEsol that flux has a lower activation energy along the boundary. They span 0.19 eV, or 63% of the largest."}, "log10_rates": {"about": "The common logarithm of (kT/h) exp(−E/kT), per second, with that migration barrier as E. The prefactor is assumed, and entropies and correlation are left out, so it may be off by a few powers of ten. It's for a defect that is already there.", "at_400_C": {"easiest direction": {"r²SCAN": -2.9, "HSE06": -4.4, "DD-PBE0": -2.9, "PBEsol": -0.3, "spread": 4.1}, "perfect crystal": {"r²SCAN": 9.3, "HSE06": 8.6, "DD-PBE0": 8.9, "PBEsol": 10.6, "spread": 2.0}}, "at_1000_C": {"easiest direction": {"r²SCAN": 5.0, "HSE06": 4.2, "DD-PBE0": 5.0, "PBEsol": 6.3, "spread": 2.1}, "perfect crystal": {"r²SCAN": 11.4, "HSE06": 11.0, "DD-PBE0": 11.2, "PBEsol": 12.1, "spread": 1.1}}}}, "structures": {"of": "Ge in place of Si, with one Si vacancy, at the boundary, relaxed in r²SCAN", "cell_A": [[8.1664, 6.0868, 0.0], [-8.1664, 6.0868, 0.0], [0.0, 0.0, 29.2771]], "boundary_at_z_A": 14.64, "symbols": "Si Si Si Si Si Si Si Si Si Si Si Si Si Si Si Si Si Si Si Si Si Si Si Si Si Si Si Si Si Si Si Si Si Si Si Si Si Si Si Si Si Si Si Si Si Si Si Si Si Si Si Si Si Si Si Si Si Si Si Si Si Si Si Si Si Si Si Si Si Si Si Si Si Si Si Si Si Si Si Si Si Si Si Si Si Si Si Si Si Si Si Si Si Si Si Si Si Si Si Si Si Si Si Si Si Si Si Si Si Si Si Si Si Si Si Si Si Si Si Si Si Si Si Si Si Si Si Si Si Si Si Si Si Si Si Si Si Si Si Si Si Si Ge", "lowest_form_A": [[2.72, 2.88, 0.0], [-0.91, 4.26, 0.76], [0.48, 0.05, 1.11], [1.75, 1.85, 1.86], [3.69, 1.85, 27.41], [4.97, 0.05, 28.17], [0.91, 4.26, 28.52], [0.0, 8.96, 0.0], [-3.63, 10.34, 0.76], [-2.25, 6.14, 1.11], [-0.97, 7.94, 1.86], [0.97, 7.94, 27.41], [2.25, 6.14, 28.17], [-1.81, 10.34, 28.52], [5.44, 8.96, 0.0], [1.81, 10.34, 0.76], [3.2, 6.14, 1.11], [4.47, 7.94, 1.86], [6.42, 7.94, 27.41], [7.69, 6.14, 28.17], [3.63, 10.34, 28.52], [0.38, 3.62, 2.58], [1.78, 5.5, 2.96], [3.15, 1.22, 3.66], [-0.98, 3.04, 4.38], [3.11, 4.91, 4.84], [1.78, 0.62, 5.5], [0.42, 2.44, 6.16], [1.76, 4.31, 6.68], [3.13, 0.03, 7.35], [4.49, 1.85, 8.01], [3.13, 3.71, 8.5], [-0.95, 5.55, 9.2], [0.37, 1.23, 9.81], [1.69, 3.12, 10.25], [0.44, 4.97, 11.02], [4.42, 0.67, 11.66], [3.03, 2.52, 12.02], [-0.98, 4.52, 12.86], [1.74, 1.9, 13.85], [-0.04, 3.3, 14.63], [3.49, 1.84, 15.42], [2.21, 6.1, 15.65], [0.95, 4.3, 16.48], [2.24, 2.5, 17.23], [0.89, 0.57, 17.56], [-0.46, 4.9, 18.26], [3.67, 3.05, 18.98], [-0.4, 1.17, 19.45], [0.94, 5.49, 20.09], [2.29, 3.67, 20.77], [0.96, 1.79, 21.29], [2.34, -0.01, 21.94], [-1.76, 4.28, 22.59], [-0.42, 2.41, 23.1], [3.67, 0.6, 23.79], [2.33, 4.89, 24.43], [0.98, 3.02, 24.9], [2.3, 1.21, 25.62], [-1.78, 5.49, 26.32], [-0.38, 3.62, 26.69], [-2.34, 9.71, 2.59], [-0.93, 11.57, 3.0], [0.43, 7.31, 3.66], [-3.7, 9.13, 4.38], [0.4, 10.98, 4.91], [-0.95, 6.72, 5.5], [-2.31, 8.52, 6.18], [-0.94, 10.35, 6.79], [0.4, 6.12, 7.35], [1.8, 7.91, 8.02], [0.43, 9.72, 8.67], [-3.64, 11.57, 9.2], [-2.32, 7.35, 9.87], [-0.89, 9.09, 10.6], [-2.24, 10.98, 11.04], [1.9, 6.68, 11.74], [0.55, 8.46, 12.52], [-3.65, 10.25, 12.76], [-4.84, 12.08, 13.54], [-2.78, 8.99, 14.52], [0.94, 8.01, 15.01], [-0.52, 12.09, 15.68], [-1.78, 10.21, 16.31], [-0.35, 8.5, 16.96], [-1.79, 6.72, 17.56], [-3.17, 10.91, 18.14], [0.96, 9.09, 18.84], [-3.11, 7.29, 19.45], [-1.8, 11.53, 20.02], [-0.42, 9.72, 20.67], [-1.77, 7.89, 21.29], [-0.4, 6.09, 21.94], [-4.5, 10.36, 22.58], [-3.14, 8.5, 23.11], [0.95, 6.69, 23.79], [-0.38, 10.97, 24.39], [-1.75, 9.11, 24.9], [-0.42, 7.3, 25.62], [-4.5, 11.58, 26.31], [-3.1, 9.71, 26.69], [3.1, 9.71, 2.59], [4.51, 11.59, 2.96], [5.87, 7.3, 3.66], [1.75, 9.12, 4.39], [5.84, 11.0, 4.85], [4.5, 6.7, 5.5], [3.15, 8.52, 6.18], [4.49, 10.4, 6.69], [5.85, 6.1, 7.34], [7.2, 7.92, 7.97], [5.88, 9.81, 8.5], [1.76, 11.6, 9.18], [3.17, 7.3, 9.84], [4.5, 9.2, 10.28], [3.16, 11.0, 10.98], [7.22, 6.78, 11.71], [5.87, 8.73, 12.1], [1.84, 10.4, 12.81], [0.48, 12.16, 13.51], [4.58, 7.95, 13.86], [2.84, 9.37, 14.64], [6.37, 7.94, 15.39], [4.87, 12.17, 15.83], [3.73, 10.3, 16.56], [5.08, 8.53, 17.23], [3.64, 6.68, 17.52], [2.28, 10.96, 18.27], [6.43, 9.14, 19.0], [2.33, 7.27, 19.42], [3.68, 11.57, 20.08], [5.03, 9.75, 20.77], [3.68, 7.88, 21.27], [5.04, 6.06, 21.9], [0.95, 10.35, 22.52], [2.31, 8.5, 23.09], [6.39, 6.68, 23.76], [5.06, 10.98, 24.43], [3.7, 9.11, 24.89], [5.02, 7.29, 25.61], [0.94, 11.57, 26.3], [2.35, 9.7, 26.69], [-2.35, 6.47, 13.64]], "top_of_the_easiest_route_A": [[2.72, 2.88, 0.0], [-0.91, 4.26, 0.76], [0.48, 0.05, 1.11], [1.75, 1.85, 1.86], [3.69, 1.85, 27.41], [4.97, 0.05, 28.17], [0.91, 4.26, 28.52], [0.0, 8.96, 0.0], [-3.63, 10.34, 0.76], [-2.25, 6.14, 1.11], [-0.97, 7.94, 1.86], [0.97, 7.94, 27.41], [2.25, 6.14, 28.17], [-1.81, 10.34, 28.52], [5.44, 8.96, 0.0], [1.81, 10.34, 0.76], [3.2, 6.14, 1.11], [4.47, 7.94, 1.86], [6.42, 7.94, 27.41], [7.69, 6.14, 28.17], [3.63, 10.34, 28.52], [0.38, 3.62, 2.59], [1.79, 5.48, 2.96], [3.15, 1.2, 3.65], [-0.97, 3.01, 4.38], [3.13, 4.88, 4.85], [1.79, 0.58, 5.48], [0.43, 2.39, 6.17], [1.79, 4.25, 6.68], [3.14, -0.02, 7.32], [4.52, 1.77, 7.97], [3.16, 3.63, 8.49], [-0.9, 5.43, 9.18], [0.44, 1.15, 9.88], [1.86, 3.03, 10.35], [0.49, 4.83, 11.02], [4.56, 0.55, 11.66], [3.3, 2.47, 12.13], [-0.96, 4.25, 12.79], [-2.21, 6.12, 13.51], [-0.03, 3.24, 14.67], [3.68, 2.06, 15.35], [2.16, 6.12, 15.75], [0.93, 4.3, 16.51], [2.31, 2.53, 17.18], [0.89, 0.61, 17.53], [-0.47, 4.92, 18.29], [3.64, 3.12, 19.0], [-0.42, 1.24, 19.43], [0.91, 5.53, 20.11], [2.26, 3.72, 20.79], [0.92, 1.84, 21.29], [2.3, 0.04, 21.94], [-1.79, 4.32, 22.59], [-0.44, 2.45, 23.11], [3.65, 0.63, 23.78], [2.32, 4.92, 24.44], [0.96, 3.05, 24.9], [2.28, 1.23, 25.62], [-1.79, 5.5, 26.32], [-0.39, 3.63, 26.69], [-2.34, 9.7, 2.58], [-0.93, 11.57, 2.96], [0.43, 7.29, 3.65], [-3.69, 9.1, 4.37], [0.41, 10.96, 4.83], [-0.93, 6.67, 5.48], [-2.29, 8.48, 6.15], [-0.93, 10.34, 6.67], [0.42, 6.06, 7.33], [1.81, 7.84, 8.0], [0.45, 9.72, 8.47], [-3.61, 11.48, 9.23], [-2.27, 7.24, 9.79], [-0.9, 9.09, 10.26], [-2.34, 10.77, 11.12], [1.96, 6.51, 11.78], [0.52, 8.45, 12.01], [-3.22, 9.75, 13.74], [-4.73, 11.85, 13.73], [-1.03, 8.14, 13.69], [0.79, 8.01, 15.3], [-0.6, 12.08, 15.71], [-2.02, 10.29, 16.34], [-0.51, 8.63, 17.12], [-1.82, 6.73, 17.58], [-3.23, 11.03, 18.23], [0.88, 9.22, 18.93], [-3.15, 7.34, 19.45], [-1.82, 11.62, 20.07], [-0.46, 9.81, 20.75], [-1.8, 7.93, 21.29], [-0.43, 6.13, 21.95], [-4.51, 10.41, 22.59], [-3.16, 8.54, 23.11], [0.93, 6.72, 23.79], [-0.41, 11.01, 24.42], [-1.76, 9.14, 24.9], [-0.44, 7.32, 25.63], [-4.51, 11.59, 26.32], [-3.11, 9.72, 26.69], [3.1, 9.7, 2.59], [4.51, 11.57, 2.96], [5.88, 7.28, 3.66], [1.76, 9.09, 4.38], [5.84, 10.96, 4.84], [4.53, 6.66, 5.51], [3.16, 8.47, 6.17], [4.51, 10.34, 6.69], [5.89, 6.04, 7.37], [7.26, 7.86, 8.01], [5.89, 9.72, 8.51], [1.79, 11.54, 9.16], [3.17, 7.2, 9.84], [4.49, 9.1, 10.29], [3.17, 10.94, 10.98], [7.17, 6.59, 11.7], [5.83, 8.52, 12.1], [1.76, 10.3, 12.74], [0.42, 12.06, 13.52], [4.52, 7.85, 13.9], [2.71, 9.29, 14.61], [6.33, 7.95, 15.41], [4.96, 12.28, 15.7], [3.67, 10.43, 16.43], [5.02, 8.64, 17.2], [3.57, 6.79, 17.58], [2.26, 11.01, 18.24], [6.38, 9.19, 19.0], [2.25, 7.36, 19.45], [3.64, 11.62, 20.08], [4.99, 9.8, 20.78], [3.62, 7.95, 21.29], [5.01, 6.14, 21.92], [0.93, 10.41, 22.58], [2.27, 8.54, 23.12], [6.36, 6.72, 23.78], [5.04, 11.01, 24.44], [3.68, 9.14, 24.9], [5.0, 7.32, 25.62], [0.93, 11.59, 26.31], [2.33, 9.72, 26.69], [1.78, 1.82, 13.86]]}, "run_times": ["search for forms and paths on the learned potential PET-MAD, 2 runs (143 to 215 atoms): 3 to 1,657 s each on 16 vCPUs (Intel Xeon).", "r²SCAN relaxations of forms, paths and saddles in the DFT code, 65 runs (143 to 215 atoms): 117 to 5,167 s each on 8 vCPUs (AMD EPYC, Intel Xeon).", "search for forms and paths on the learned potential PET-MAD, 18 runs (143 to 215 atoms): 2 to 1,046 s each on 8 vCPUs (AMD EPYC, Intel Xeon).", "r²SCAN single point, with a search for lower electronic states, in the DFT code, 16 runs (143 to 144 atoms): 156 to 1,549 s each on 8 vCPUs (AMD EPYC, Intel Xeon).", "HSE06 stresses of the perfect crystal, for its lattice, in the DFT code (2 atoms): 7 s on 16 vCPUs (AMD EPYC).", "HSE06 single point, with a search for lower electronic states, in the DFT code, 8 runs (143 to 215 atoms): 15 to 58 s each on one H200.", "r²SCAN electronic permittivity of the perfect crystal (2 atoms): 3 s on 16 vCPUs (AMD EPYC).", "DD-PBE0 stresses of the perfect crystal, for its lattice, in the DFT code (2 atoms): 12 s on 16 vCPUs (AMD EPYC).", "DD-PBE0 single point, with a search for lower electronic states, in the DFT code, 9 runs (143 to 216 atoms): 16 to 45 s each on one H200.", "PBEsol stresses of the perfect crystal, for its lattice, in the DFT code (2 atoms): 3 s on 16 vCPUs (AMD EPYC).", "PBEsol single point, with a search for lower electronic states, in the DFT code, 10 runs (143 to 216 atoms): 115 to 564 s each on 8 vCPUs (AMD EPYC).", "r²SCAN band edges of the perfect crystal (2 atoms): 3 s on 16 vCPUs (AMD EPYC).", "HSE06 band edges of the perfect crystal (2 atoms): 5 s on 16 vCPUs (AMD EPYC).", "DD-PBE0 band edges of the perfect crystal (2 atoms): 5 s on 16 vCPUs (AMD EPYC).", "PBEsol band edges of the perfect crystal (2 atoms): 3 s on 16 vCPUs (AMD EPYC).", "r²SCAN relaxations of forms, paths and saddles in the DFT code (215 atoms): 4,975 s on 32 vCPUs (Intel Xeon).", "r²SCAN single point, with a search for lower electronic states, in the DFT code, 2 runs (215 to 216 atoms): 16 to 17 s each on one H200.", "r²SCAN single point, with a search for lower electronic states, in the DFT code, 4 runs (215 atoms): 15 to 79 s each on one H100.", "HSE06 single point, with a search for lower electronic states, in the DFT code, 2 runs (215 to 216 atoms): 27 to 71 s each on one H100.", "DD-PBE0 single point, with a search for lower electronic states, in the DFT code (215 atoms): 65 s on one H100."]}